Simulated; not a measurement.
{"formula": "Ti10Sb7", "space_group": "P-31m", "property": "plasma frequency and Fermi velocity", "method": {"name": "r²SCAN", "program": "The DFT code and BoltzTraP2 26.3.1", "known_error": "In our tests on 28 metals, its plasma frequencies missed the measured ones by 13% in the median and were mostly too high, most of all in the magnets Fe and FeSn, at 1.7 and 2.6 times the measured."}, "notes": ["BoltzTraP2 interpolated the bands from 4000 irreducible k-points. The sums over the Fermi surface are at 300 K, without spin–orbit coupling. The plasma frequency is Drude's, unscreened. All electrons are taken to have one mean free path λ, which isn't calculated. Correlations that make electrons heavier are left out."], "structure": {"cell": {"a": 8.179, "c": 5.547}, "sites": [["Ti", "2c", "1/3", "2/3", 0], ["Ti", "2d", "1/3", "2/3", 0.5], ["Ti", "6k", 0.2684, 0, 0.273], ["Sb", "1a", 0, 0, 0], ["Sb", "6k", 0.3874, 0, 0.752]], "relaxed_in": "r²SCAN", "starting_structure": "a guess, made by putting other elements into another crystal's structure, and relaxing or resizing it with learned potentials"}, "values": {"plasma_frequency_eV": 1.85, "rms_fermi_velocity_1e5_m_per_s": 1.83, "resistivity_times_mean_free_path_1e-16_ohm_m2": 29.4, "lowest_plasma_frequency_eV": 1.81, "highest_plasma_frequency_eV": 1.94, "resistivity_times_mean_free_path_along_best_axis_1e-16_ohm_m2": 29.1, "resistivity_times_mean_free_path_along_worst_axis_1e-16_ohm_m2": 29.5}, "ground_state": {"method": "r²SCAN", "program": "dft", "energy_above_hull_meV_per_atom": 0, "magnetic_order": "none"}, "notes_on_the_results": {"notes": ["The plasma frequency is 1.81 eV in the ab plane and 1.94 along c, with a root mean square of 1.85. On their own k-mesh, these sums have 0.74 states per eV and atom at the Fermi level.", "The resistivity times λ is 29.5 × 10⁻¹⁶ Ω m² in the ab plane and 29.1 along c, with a harmonic mean of 29.4."]}, "run_times": {"this_property": ["r²SCAN single point with band energies, 15 runs (17 atoms, 175 k-points): from 12 s (bands at 44 k-points) to 77 s (bands at 1,000 k-points) on 16 vCPUs (AMD EPYC), summing to 12 min.", "BoltzTraP2, band interpolation and Boltzmann transport, 5 runs (17 atoms, 10 bands): from 4 s (44 irreducible k-points) to 24 s (1,524 irreducible k-points) on 4 vCPUs (AMD EPYC), summing to 43 s.", "BoltzTraP2, band interpolation and Boltzmann transport (17 atoms, 10 bands, 4,000 irreducible k-points): 58 s on 32 vCPUs (AMD EPYC).", "Together these used 3.7 vCPU-hours."]}}